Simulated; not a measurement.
{"series": "In clusters on Si(111), with one CH₃ on each top Si atom", "what_changes": "the number of atoms", "about": "These values are gathered from the members' own records, and the series may have further members that aren't given here. A pair of members is compared in the methods that have both. The methods disagree on it if two put it in opposite orders, each by more than any stated margin, and it's otherwise too close to tell if one is within that margin. Signs are counted likewise. A percentage is null where the mean size is within the margin. Agreement between methods doesn't show that they're right.", "quantities": [{"quantity": "binding of the last atom, against a lone adatom, in eV", "methods_and_checks": ["Slab DFT in our DFT code, on the lowest flat and heaped clusters that a search with learned potentials and DFT found. Each semilocal method relaxed those, and any hybrid's or VASP's values are single points. A positive binding is a gain. One that breaks or much stretches a bond of the slab counts as reacted, and is used only where no other was found, or where most clusters react. A cluster is heaped if an atom sits on top of others, or stands over 1.2 Å above one and clearly further from the slab, so an upright one counts. Any other is called flat, and can be tilted, puckered or even three-dimensional. Either may be a saddle. This method missed our own marks against measurements. In r²SCAN+rVV10, dimers' binding on metals had a median error of 47% (0.09 eV; always guessing the measured median gives 34%), too strong in 6 of 14, with the right sign in 10 of 11 changes over 0.1 eV. Lone atoms' binding, nearly all on metals, had a median error of 26% (0.53 eV; always guessing the measured median gives 15%), too strong in 21 of 26, with the right sign in 48 of 62 changes over 0.1 eV. Whether the flat cluster of six is the lower gave the observed wetting in 50 of 59 pairs, and wrongly said 'wets' in 9 and 'does not wet' in 0, while guessing that metals alone are wetted gets 50. No nitride, silica or passivated face was among these. The search can miss a form's lowest cluster, and the slab, its mesh or a sheet's cell can be too small. A search of twice the effort from another seed, on 25 random pairs whose surface mostly stays intact, ended over 0.1 eV lower for 8 of 129 structures and as much higher for 1 (by at most 1.2 eV, or 11% of that one's binding against free atoms). It found 6 forms that the first hadn't, and missed 3. With a denser mesh (and a metal one layer thicker) or a wider sheet, the binding per atom of 12 clusters of four against free atoms moved by at most 0.09 eV (2%). Heaped less flat moved by at most 0.11 eV (10% of its mean size), but for one case whose new search missed the lowest heap, by 2.0 eV."], "members": [{"member": "2 atoms", "note": "A cluster on top may be only metastable, and bindings can't be compared between metals here.", "r²SCAN+rVV10": 1.32, "PBEsol": 1.33, "rev-vdW-DF2": 1.23, "HSE06+D3(BJ)": 1.23}, {"member": "3 atoms", "note": "A cluster on top may be only metastable, and bindings can't be compared between metals here.", "r²SCAN+rVV10": 1.4, "PBEsol": 1.53, "rev-vdW-DF2": 1.33}, {"member": "4 atoms", "note": "A cluster on top may be only metastable, and bindings can't be compared between metals here.", "r²SCAN+rVV10": 1.9, "PBEsol": 2.0, "rev-vdW-DF2": 1.82}, {"member": "5 atoms", "note": "Its flat form's atoms differ in height by 1.0 Å, so that form isn't a level layer. A cluster on top may be only metastable, and bindings can't be compared between metals here.", "r²SCAN+rVV10": 1.68, "PBEsol": 1.92, "rev-vdW-DF2": 1.61}, {"member": "6 atoms", "note": "A cluster on top may be only metastable, and bindings can't be compared between metals here.", "r²SCAN+rVV10": 2.25, "PBEsol": 2.44, "rev-vdW-DF2": 2.08}], "agreement": {"margin": 0.05, "all methods": {"on_each_member's_sign": {"agree": 5, "disagree": 0}, "on_each_pair's_order": {"agree": 10, "disagree": 0}}, "PBEsol against r²SCAN+rVV10": {"on_each_member's_sign": {"agree": 5, "disagree": 0}, "on_each_pair's_order": {"agree": 10, "disagree": 0}, "mean_difference": 0.134, "mean_absolute_difference_as_percent_of_the_mean_size": 7.8, "mean_absolute_difference_in_changes_between_members_as_percent_of_their_mean_size": 23.3}, "rev-vdW-DF2 against r²SCAN+rVV10": {"on_each_member's_sign": {"agree": 5, "disagree": 0}, "on_each_pair's_order": {"agree": 10, "disagree": 0}, "mean_difference": -0.096, "mean_absolute_difference_as_percent_of_the_mean_size": 5.6, "mean_absolute_difference_in_changes_between_members_as_percent_of_their_mean_size": 9.3}}}, {"quantity": "heaped less flat, for the whole cluster (positive if flat is lower), in eV", "methods_and_checks": ["Slab DFT in our DFT code, on the lowest flat and heaped clusters that a search with learned potentials and DFT found. Each semilocal method relaxed those, and any hybrid's or VASP's values are single points. A positive binding is a gain. One that breaks or much stretches a bond of the slab counts as reacted, and is used only where no other was found, or where most clusters react. A cluster is heaped if an atom sits on top of others, or stands over 1.2 Å above one and clearly further from the slab, so an upright one counts. Any other is called flat, and can be tilted, puckered or even three-dimensional. Either may be a saddle. This method missed our own marks against measurements. In r²SCAN+rVV10, dimers' binding on metals had a median error of 47% (0.09 eV; always guessing the measured median gives 34%), too strong in 6 of 14, with the right sign in 10 of 11 changes over 0.1 eV. Lone atoms' binding, nearly all on metals, had a median error of 26% (0.53 eV; always guessing the measured median gives 15%), too strong in 21 of 26, with the right sign in 48 of 62 changes over 0.1 eV. Whether the flat cluster of six is the lower gave the observed wetting in 50 of 59 pairs, and wrongly said 'wets' in 9 and 'does not wet' in 0, while guessing that metals alone are wetted gets 50. No nitride, silica or passivated face was among these. The search can miss a form's lowest cluster, and the slab, its mesh or a sheet's cell can be too small. A search of twice the effort from another seed, on 25 random pairs whose surface mostly stays intact, ended over 0.1 eV lower for 8 of 129 structures and as much higher for 1 (by at most 1.2 eV, or 11% of that one's binding against free atoms). It found 6 forms that the first hadn't, and missed 3. With a denser mesh (and a metal one layer thicker) or a wider sheet, the binding per atom of 12 clusters of four against free atoms moved by at most 0.09 eV (2%). Heaped less flat moved by at most 0.11 eV (10% of its mean size), but for one case whose new search missed the lowest heap, by 2.0 eV."], "members": [{"member": "3 atoms", "note": "A cluster on top may be only metastable, and bindings can't be compared between metals here.", "r²SCAN+rVV10": 0.04, "PBEsol": -0.01, "rev-vdW-DF2": 0.04}, {"member": "4 atoms", "note": "A cluster on top may be only metastable, and bindings can't be compared between metals here.", "r²SCAN+rVV10": 0.26, "PBEsol": 0.03, "rev-vdW-DF2": 0.19, "HSE06+D3(BJ)": 0.33}, {"member": "5 atoms", "note": "Its flat form's atoms differ in height by 1.0 Å, so that form isn't a level layer. A cluster on top may be only metastable, and bindings can't be compared between metals here.", "r²SCAN+rVV10": -0.07, "PBEsol": -0.09, "rev-vdW-DF2": -0.07}, {"member": "6 atoms", "note": "A cluster on top may be only metastable, and bindings can't be compared between metals here.", "r²SCAN+rVV10": -0.34, "PBEsol": -0.38, "rev-vdW-DF2": -0.16, "HSE06+D3(BJ)": -0.15}], "agreement": {"margin": 0.05, "all methods": {"on_each_member's_sign": {"agree": 2, "disagree": 0, "too_close_to_tell": 2}, "on_each_pair's_order": {"agree": 5, "disagree": 0, "too_close_to_tell": 1}}, "PBEsol against r²SCAN+rVV10": {"on_each_member's_sign": {"agree": 2, "disagree": 0, "too_close_to_tell": 2}, "on_each_pair's_order": {"agree": 5, "disagree": 0, "too_close_to_tell": 1}, "mean_difference": -0.085, "mean_absolute_difference_as_percent_of_the_mean_size": 47.9, "mean_absolute_difference_in_changes_between_members_as_percent_of_their_mean_size": 33.5}, "rev-vdW-DF2 against r²SCAN+rVV10": {"on_each_member's_sign": {"agree": 3, "disagree": 0, "too_close_to_tell": 1}, "on_each_pair's_order": {"agree": 6, "disagree": 0}, "mean_difference": 0.0275, "mean_absolute_difference_as_percent_of_the_mean_size": 35.2, "mean_absolute_difference_in_changes_between_members_as_percent_of_their_mean_size": 39.3}, "HSE06+D3(BJ) against r²SCAN+rVV10": {"on_each_member's_sign": {"agree": 2, "disagree": 0}, "on_each_pair's_order": {"agree": 1, "disagree": 0}, "mean_difference": 0.13, "mean_absolute_difference_as_percent_of_the_mean_size": 43.3, "mean_absolute_difference_in_changes_between_members_as_percent_of_their_mean_size": 20.0}}}]}